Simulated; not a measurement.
{"formula": "Nb2Mo3", "space_group": "I4/mmm", "property": "Bader charges", "method": {"name": "r²SCAN, with Bader's analysis of the density", "program": "our DFT code", "known_error": "In our tests on over 100 crystals, our DFT code's and VASP's mean charges of an element differed by 0.01 e in the median, and by about 0.3 e at most, in perchlorates, where our DFT code's match a calculation with all the electrons."}, "notes": ["Sites are numbered by element in the order of the structure's list, and are given only where an element's atoms differ by 0.05 e or more.", "A Bader charge is not an oxidation state: in a salt it's usually smaller, and in an alloy it also counts how the atoms share the space.", "Our own script averages the atoms' charges, and gives any maximum of the density on a bond between two like atoms of a non-metal or metalloid to those atoms.", "Electrons between the atoms, as in an electride, count as an atom's unless the density has a maximum there."], "caution": "The crystal's structure or ground state is in some doubt; see the notes after the results.", "structure": {"cell": {"a": 3.199, "c": 16.093}, "sites": [["Nb", "4e", 0, 0, 0.4006], ["Mo", "2a", 0, 0, 0], ["Mo", "4e", 0, 0, 0.2033]], "relaxed_in": "r²SCAN", "starting_structure": "a guess, made by putting other elements into another crystal's structure, and relaxing or resizing it with learned potentials"}, "values": {"mean_charges_e": {"Nb": 0.6, "Mo": -0.4}, "charges_of_unlike_sites_e": {"Mo1": -0.6, "Mo2": -0.3}, "mean_basin_volumes_Å3": {"Nb": 15.0, "Mo": 17.5}}, "ground_state": {"method": "r²SCAN", "program": "our DFT code", "energy_above_hull_meV_per_atom": 0, "magnetic_order": "none"}, "notes_on_the_results": {"notes": ["The remaining notes are on the crystal's structure and ground state.", "Learned potentials relaxed some other structures of this formula and put them higher, and DFT didn't calculate them, so one may still be lower."]}, "run_times": {"this_property": ["Our DFT code, r²SCAN single point with Bader charges (5 atoms, 1,125 k-points): 13 s on 4 vCPUs (AMD EPYC)."]}}